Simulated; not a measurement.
{"formula": "Li3TiF8", "space_group": "Cmcm", "property": "refractive index and optical absorption", "method": {"name": "r²SCAN by independent particles, moved to HSE06's gap, without excitons, local fields, phonons or spin–orbit coupling", "program": "dft", "known_error": "We have no test on magnets, and in our tests on 54 other crystals with direct gaps over 1.2 eV, it missed the refractive index measured below the gap by 3% on average."}, "notes": ["In a magnet one shift for all transitions is crude, and those within an ion's own shell, which colour many such crystals, are missing.", "The onsets share the error of HSE06's gap. We have no test on such magnets, and in our tests on 44 magnetic insulators of 3d metals HSE06 missed the measured gap by 0.7 eV on average.", "Coordinates of k are in the reciprocal axes of the conventional cell.", "The remaining notes are on the crystal's structure and ground state.", "Where the moments lie on non-metals, the gap in r²SCAN can be far narrower than a hybrid functional's.", "r²SCAN can choose the wrong magnetic order, or give one to a crystal that really has none."], "caution": "The crystal's structure or ground state is in some doubt; see the notes after the results.", "structure": {"cell": {"a": 6.602, "b": 12.652, "c": 6.471}, "sites": [["Li", "4c", 0, 0.0517, 0.25], ["Li", "8g", 0.2162, 0.3843, 0.25], ["Ti", "4c", 0, 0.6411, 0.25], ["F", "8f", 0, 0.075, 0.5452], ["F", "8f", 0, 0.3659, 0.0409], ["F", "8g", 0.199, 0.7429, 0.25], ["F", "8g", 0.2028, 0.5357, 0.25]], "relaxed_in": "r²SCAN", "starting_structure": "a guess, made by putting other elements into another crystal's structure, and relaxing or resizing it with learned potentials"}, "values": {"refractive_index_at_long_wavelengths": 1.53, "electronic_permittivity": 2.33, "refractive_index_at_589_nm": 1.55, "refractive_index_at_589_nm_by_polarisation": {"along a": 1.48, "along b": 1.67, "along c": 1.49}, "birefringence_at_long_wavelengths": 0.156, "birefringence_at_589_nm": 0.186, "abbe_number": 28, "onset_of_direct_absorption_at_1_per_μm_eV": 4.11, "onset_above_band_gap_eV": 0.21, "onset_of_direct_absorption_at_10_per_μm_eV": 4.72, "direct_absorption_at_589_nm_per_μm": 0, "efficiency_of_an_ideal_solar_cell_0.5_μm_thick_by_direct_absorption_percent": 0.0}, "ground_state": {"method": "r²SCAN", "program": "dft", "energy_above_hull_meV_per_atom": 48, "magnetic_order": "ferromagnetic", "kind_of_order_is_decided_in_this_method": false}, "notes_on_the_results": {"notes": ["Every transition is moved up by 1.86 eV, which makes the least direct gap 3.97 eV, as in HSE06. The band gap in HSE06 is 3.90 eV, and without phonons nothing is absorbed between the two.", "The transition across r²SCAN's least direct gap, at a point near k = (0.41, 0, 0), is forbidden or nearly so: its Kane energy 2|p|²/m is under 0.01 eV. No transition at that point up to 3.0 eV higher has a mean Kane energy of 1 eV.", "Some polarisation reaches 1 per μm at 4.03 eV, and at 4.21 eV all of them do, a spread of 0.18 eV. By axis, it is first reached at 4.15 eV along a, 4.20 eV along b and 4.03 eV along c.", "Up to 11 eV, the mean ε₂, smoothed by 0.1 eV, has peaks of 1.5 at 5.1 eV and 3.8 at 7.8 eV.", "The remaining notes are on the crystal's structure and ground state.", "The magnetic order is undecided, since the lowest states are too close to rank with confidence.", "The gap depends on the order: in r²SCAN and on the same k-points, another state, with opposed spins and no net moment, has a gap that is 0.19 eV wider."]}, "run_times": {"this_property": ["HSE06 single point with band energies (24 atoms, 36 k-points, bands at 5 k-points, spin-polarised): 48 s on 16 vCPUs (Intel Xeon).", "r²SCAN single point with independent-particle optics (24 atoms, 128 k-points, 64-point k-mesh for the optics, 151 bands, k·p interpolation between the k-points, spin-polarised): 64 s on 16 vCPUs (Intel Xeon).", "r²SCAN single point with independent-particle optics (24 atoms, 128 k-points, 1 k-point for the optics, 43 empty bands, spin-polarised): 48 s on 16 vCPUs (Intel Xeon).", "Together these used 43 vCPU-minutes."]}}